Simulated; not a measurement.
{"series": "The size of Y on a site of Hf in crystals with a gap, at the charge -1", "what_changes": "the host", "about": "These values are gathered from the members' own records, and the series may have further members that aren't given here. A pair of members is compared in the methods that have both. The methods disagree on it if two put it in opposite orders, each by more than any stated margin, and it's otherwise too close to tell if one is within that margin. Signs are counted likewise. A percentage is null where the mean size is within the margin. Agreement between methods doesn't show that they're right.", "quantities": [{"quantity": "the relaxation volume with the Fermi level tied to the valence band's edge, in Å³", "methods_and_checks": ["Plane-wave PAW DFT, from supercells' stresses, with each method on its own lattice. Against measurements, and as a share of their mean size, HSE06 missed the volumes of 12 dopants in Si, Ge, GaAs and diamond by 20% on average, the pressure shifts of 16 levels in Si, Ge, GaAs and InP by 19%, and the traceless dipoles of 6 defects in Si and diamond by 26%, with every clear sign right. Most of those levels' shifts are largely the band's own. No other host was checked, and so no oxide or nitride."], "members": [{"member": "monoclinic HfO2", "HSE06": 7.0, "DD-r²SCAN": 7.9, "r²SCAN": 7.8}, {"member": "polar Hf0.5Zr0.5O2 with its cations ordered", "HSE06": 7.2, "DD-r²SCAN": 7.4, "r²SCAN": 7.5}, {"member": "polar orthorhombic HfO2", "HSE06": 7.1, "DD-r²SCAN": 7.3, "r²SCAN": 7.4}, {"member": "zircon-type HfSiO4", "HSE06": 9.0, "DD-r²SCAN": 9.0, "r²SCAN": 9.2, "HSEsol": 8.7}], "agreement": {"margin": 0.7, "all methods": {"on_each_member's_sign": {"agree": 4, "disagree": 0}, "on_each_pair's_order": {"agree": 3, "disagree": 0, "too_close_to_tell": 3}}, "DD-r²SCAN against HSE06": {"on_each_member's_sign": {"agree": 4, "disagree": 0}, "on_each_pair's_order": {"agree": 3, "disagree": 0, "too_close_to_tell": 3}, "mean_difference": 0.325, "mean_absolute_difference_as_percent_of_the_mean_size": 4.3, "mean_absolute_difference_in_changes_between_members_as_percent_of_their_mean_size": 44.3}, "r²SCAN against HSE06": {"on_each_member's_sign": {"agree": 4, "disagree": 0}, "on_each_pair's_order": {"agree": 3, "disagree": 0, "too_close_to_tell": 3}, "mean_difference": 0.4, "mean_absolute_difference_as_percent_of_the_mean_size": 5.3, "mean_absolute_difference_in_changes_between_members_as_percent_of_their_mean_size": 29.5}}}]}